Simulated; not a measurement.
{"series": "Wet etching by water, helped by HF, with 3 further water molecules: Si–OSiH₃, with F or CH₃ on the centre", "what_changes": "the number of CH₃ groups on the centre", "about": "These values are gathered from the members' own records, and the series may have further members that aren't given here. A pair of members is compared in the methods that have both. The methods disagree on it if two put it in opposite orders, each by more than any stated margin, and it's otherwise too close to tell if one is within that margin. Signs are counted likewise. A percentage is null where the mean size is within the margin. Agreement between methods doesn't show that they're right.", "quantities": [{"quantity": "the free-energy barrier at 25 °C, in kJ/mol, as the largest rise from the separate reactants, their complex or an intermediate", "methods_and_checks": ["Each cluster is a free molecule, whose name gives the bond that breaks after a dash, or as atoms 1 and 2 of its SMILES, and one step's rate isn't a film's etch rate. The functionals' values are def2-TZVPD single points by PySCF 2.15.1, in SMD water unless another continuum is named, on B3LYP-D4's structures, which a learned potential proposed, and with B3LYP-D4's vibrations. Any CCSD(T) is Psi4 1.11's DLPNO, with MP2's correction to the basis limit and ωB97M-V's solvation. The separate reactants are the cluster alone, and the etchant with its waters, each at 1 mol/L but for water, which is pure. Every method's barrier is along the path whose top is the lowest found by ωB97M-V, though it may start from a minimum beside that path, and every method's highest free energy is on that same path, which needn't be the lowest by the other methods. These calculations missed their check against measurements. ωB97M-V's barriers are 13 kJ/mol (17%) off on average for molecules in water, and order 49 of 53 clearly different pairs rightly, but its differences are about as far off as the measured ones are large. Against films' etch rates it's 27 kJ/mol (30%) off for Si, Ge and their compounds, and 44 (54%) too low for metals' oxides. It orders only 24 of 35 clear pairs of films rightly, and wrongly makes nitride faster than silica in dilute HF, and Ge slower than Si in H₂O₂.", "Water's own path also runs in such a bath, so a barrier above water's doesn't mean that this etchant slows the step."], "members": [{"member": "SiF₃–OSiH₃", "note": "Associative. Its record lists a doubt.", "ωB97M-V": 43.6, "PBE0-D3(BJ)": 45.7, "r²SCAN-D4": 35.7, "LC-ωPBE-D3(BJ)": 47.6, "CCSD(T)": 56.1, "ωB97M-V in C-PCM": 54.0}, {"member": "Si(CH₃)₃–OSiH₃", "note": "Direct.", "ωB97M-V": 108.2, "PBE0-D3(BJ)": 111.7, "r²SCAN-D4": 106.7, "LC-ωPBE-D3(BJ)": 109.7, "ωB97M-V in C-PCM": 118.7}], "agreement": {"margin": 4.0, "all methods": {"on_each_member's_sign": {"agree": 2, "disagree": 0}, "on_each_pair's_order": {"agree": 1, "disagree": 0}}, "PBE0-D3(BJ) against ωB97M-V": {"on_each_member's_sign": {"agree": 2, "disagree": 0}, "on_each_pair's_order": {"agree": 1, "disagree": 0}, "mean_difference": 2.8, "mean_absolute_difference_as_percent_of_the_mean_size": 3.7, "mean_absolute_difference_in_changes_between_members_as_percent_of_their_mean_size": 2.2}, "r²SCAN-D4 against ωB97M-V": {"on_each_member's_sign": {"agree": 2, "disagree": 0}, "on_each_pair's_order": {"agree": 1, "disagree": 0}, "mean_difference": -4.7, "mean_absolute_difference_as_percent_of_the_mean_size": 6.2, "mean_absolute_difference_in_changes_between_members_as_percent_of_their_mean_size": 9.9}, "LC-ωPBE-D3(BJ) against ωB97M-V": {"on_each_member's_sign": {"agree": 2, "disagree": 0}, "on_each_pair's_order": {"agree": 1, "disagree": 0}, "mean_difference": 2.75, "mean_absolute_difference_as_percent_of_the_mean_size": 3.6, "mean_absolute_difference_in_changes_between_members_as_percent_of_their_mean_size": 3.9}, "ωB97M-V in C-PCM against ωB97M-V": {"on_each_member's_sign": {"agree": 2, "disagree": 0}, "on_each_pair's_order": {"agree": 1, "disagree": 0}, "mean_difference": 10.4, "mean_absolute_difference_as_percent_of_the_mean_size": 13.8, "mean_absolute_difference_in_changes_between_members_as_percent_of_their_mean_size": 0.2}}}, {"quantity": "the path's highest free energy above the separate reactants at 25 °C, in kJ/mol", "methods_and_checks": ["Each cluster is a free molecule, whose name gives the bond that breaks after a dash, or as atoms 1 and 2 of its SMILES, and one step's rate isn't a film's etch rate. The functionals' values are def2-TZVPD single points by PySCF 2.15.1, in SMD water unless another continuum is named, on B3LYP-D4's structures, which a learned potential proposed, and with B3LYP-D4's vibrations. Any CCSD(T) is Psi4 1.11's DLPNO, with MP2's correction to the basis limit and ωB97M-V's solvation. The separate reactants are the cluster alone, and the etchant with its waters, each at 1 mol/L but for water, which is pure. Every method's barrier is along the path whose top is the lowest found by ωB97M-V, though it may start from a minimum beside that path, and every method's highest free energy is on that same path, which needn't be the lowest by the other methods. These calculations missed their check against measurements. ωB97M-V's barriers are 13 kJ/mol (17%) off on average for molecules in water, and order 49 of 53 clearly different pairs rightly, but its differences are about as far off as the measured ones are large. Against films' etch rates it's 27 kJ/mol (30%) off for Si, Ge and their compounds, and 44 (54%) too low for metals' oxides. It orders only 24 of 35 clear pairs of films rightly, and wrongly makes nitride faster than silica in dilute HF, and Ge slower than Si in H₂O₂.", "Water's own path also runs in such a bath, so a barrier above water's doesn't mean that this etchant slows the step."], "members": [{"member": "SiF₃–OSiH₃", "ωB97M-V": 43.6, "PBE0-D3(BJ)": 45.7, "r²SCAN-D4": 35.7, "LC-ωPBE-D3(BJ)": 47.6, "CCSD(T)": 56.1, "ωB97M-V in C-PCM": 54.0}, {"member": "Si(CH₃)₃–OSiH₃", "ωB97M-V": 108.2, "PBE0-D3(BJ)": 111.7, "r²SCAN-D4": 106.7, "LC-ωPBE-D3(BJ)": 109.7, "ωB97M-V in C-PCM": 118.7}], "agreement": {"margin": 4.0, "all methods": {"on_each_member's_sign": {"agree": 2, "disagree": 0}, "on_each_pair's_order": {"agree": 1, "disagree": 0}}, "PBE0-D3(BJ) against ωB97M-V": {"on_each_member's_sign": {"agree": 2, "disagree": 0}, "on_each_pair's_order": {"agree": 1, "disagree": 0}, "mean_difference": 2.8, "mean_absolute_difference_as_percent_of_the_mean_size": 3.7, "mean_absolute_difference_in_changes_between_members_as_percent_of_their_mean_size": 2.2}, "r²SCAN-D4 against ωB97M-V": {"on_each_member's_sign": {"agree": 2, "disagree": 0}, "on_each_pair's_order": {"agree": 1, "disagree": 0}, "mean_difference": -4.7, "mean_absolute_difference_as_percent_of_the_mean_size": 6.2, "mean_absolute_difference_in_changes_between_members_as_percent_of_their_mean_size": 9.9}, "LC-ωPBE-D3(BJ) against ωB97M-V": {"on_each_member's_sign": {"agree": 2, "disagree": 0}, "on_each_pair's_order": {"agree": 1, "disagree": 0}, "mean_difference": 2.75, "mean_absolute_difference_as_percent_of_the_mean_size": 3.6, "mean_absolute_difference_in_changes_between_members_as_percent_of_their_mean_size": 3.9}, "ωB97M-V in C-PCM against ωB97M-V": {"on_each_member's_sign": {"agree": 2, "disagree": 0}, "on_each_pair's_order": {"agree": 1, "disagree": 0}, "mean_difference": 10.4, "mean_absolute_difference_as_percent_of_the_mean_size": 13.8, "mean_absolute_difference_in_changes_between_members_as_percent_of_their_mean_size": 0.2}}}]}